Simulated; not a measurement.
{"series": "Mn at the Σ5 (001) twist boundary of fcc metals", "what_changes": "the host", "about": "These values are gathered from the members' own records, and the series may have further members that aren't given here. A pair of members is compared in the methods that have both. The methods disagree on it if two put it in opposite orders, each by more than any stated margin, and it's otherwise too close to tell if one is within that margin. Signs are counted likewise. A percentage is null where the mean size is within the margin. Agreement between methods doesn't show that they're right.", "quantities": [{"quantity": "segregation energy, in eV: the guest's lowest form at the boundary less its lowest in the bulk, so negative where it's bound", "methods_and_checks": ["r²SCAN relaxations, from a learned potential's search, with the other methods as single points on those structures, scaled to their own lattices. They're at 0 K, with one guest in a small periodic cell. In our tests on 14 cases in metals, twice the area moved the lowest segregation energy by 0.04 eV on average (6% of the mean size, and at most 0.20 eV), and the change in the work of separation by 0.05 eV on average (5% of the mean size, and at most 0.39 eV). Harder searches on other potentials found a form over 0.05 eV lower, in the bulk or at the boundary, in none of 40 random cases, and on the faces in 1 of 40. This sort missed its lab check, of segregation energies in metals. Differences between guests' enthalpies in one metal were off by 0.43 eV, or 139% of their measured size. The median of three of our higher-energy boundaries stood for a polycrystal. Ours is the lowest site's energy at 0 K, while a measurement is made hot, and averages over many sites."], "members": [{"member": "Cu", "r²SCAN": -0.24, "PBEsol": -0.14, "RPBE": -0.15}, {"member": "Rh", "r²SCAN": -0.17, "RPBE": -0.08}, {"member": "Ir", "r²SCAN": -0.21, "RPBE": -0.09}], "agreement": {"margin": 0.05, "RPBE against r²SCAN": {"on_each_member's_sign": {"agree": 3, "disagree": 0}, "on_each_pair's_order": {"agree": 1, "disagree": 0, "too_close_to_tell": 2}, "mean_difference": 0.1, "mean_absolute_difference_as_percent_of_the_mean_size": 48.4, "mean_absolute_difference_in_changes_between_members_as_percent_of_their_mean_size": null}}}, {"quantity": "change in the ideal work of separation, in eV for each guest, when the boundary is parted into two free faces, with the guest in its lowest form on or just under either face", "methods_and_checks": ["r²SCAN relaxations, from a learned potential's search, with the other methods as single points on those structures, scaled to their own lattices. They're at 0 K, with one guest in a small periodic cell. In our tests on 14 cases in metals, twice the area moved the lowest segregation energy by 0.04 eV on average (6% of the mean size, and at most 0.20 eV), and the change in the work of separation by 0.05 eV on average (5% of the mean size, and at most 0.39 eV). Harder searches on other potentials found a form over 0.05 eV lower, in the bulk or at the boundary, in none of 40 random cases, and on the faces in 1 of 40. This sort passed its lab check, of the sign of a guest's effect on cohesion in metals. Most of those measurements are loose, and the size of the change is unchecked."], "members": [{"member": "Cu", "r²SCAN": 0.07}, {"member": "Rh", "r²SCAN": -0.15, "RPBE": -0.02}, {"member": "Ir", "r²SCAN": -0.17, "RPBE": 0.03}]}]}